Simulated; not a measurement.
{"formula": "BaCuZn", "space_group": "C2/m", "property": "Bader charges", "method": {"name": "r²SCAN, with Bader's analysis of the density", "program": "our DFT code", "known_error": "In our tests on over 100 crystals, our DFT code's and VASP's mean charges of an element differed by 0.01 e in the median, and by about 0.3 e at most, in perchlorates, where our DFT code's match a calculation with all the electrons."}, "notes": ["A Bader charge is not an oxidation state: in a salt it's usually smaller, and in an alloy it also counts how the atoms share the space.", "Our own script averages the atoms' charges, and gives any maximum of the density on a bond between two like atoms of a non-metal or metalloid to those atoms.", "Electrons between the atoms, as in an electride, count as an atom's unless the density has a maximum there."], "caution": "The crystal's structure or ground state is in some doubt; see the notes after the results.", "values": {"mean_charges_e": {"Ba": 1.09, "Cu": -0.67, "Zn": -0.42}, "mean_basin_volumes_Å3": {"Ba": 29.6, "Cu": 21.7, "Zn": 24.0}}, "structure": {"cell": {"a": 11.727, "b": 4.234, "c": 7.353, "beta": 124.41}, "sites": [["Ba", "4i", 0.0747, 0, 0.2996], ["Cu", "4i", 0.3711, 0, 0.3107], ["Zn", "4i", 0.2636, 0, 0.9014]], "relaxed_in": "r²SCAN", "starting_structure": "a guess, made by putting other elements into a known structure and scaling its cell"}, "ground_state": {"method": "r²SCAN", "program": "our DFT code", "energy_above_hull_meV_per_atom": 48, "magnetic_order": "none"}, "notes_on_the_results": {"notes": ["The remaining notes are on the crystal's structure and ground state.", "The crystal's relaxation moved far from the starting structure."]}, "run_times": {"this_property": ["Our DFT code, r²SCAN single point with Bader charges (6 atoms, 672 k-points): 47 s on 4 vCPUs (Intel Xeon)."]}}